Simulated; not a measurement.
{"formula": "Ra2ScTaO6", "space_group": "Fm-3m", "property": "effective masses", "method": {"name": "r²SCAN without spin–orbit coupling or phonons, as the bare bands' conductivity masses, averaged over each edge's carriers at 300 K", "program": "The DFT code and BoltzTraP2 26.3.1", "known_error": "In our tests against HSE06 with spin–orbit coupling, r²SCAN's mean masses were 8% off for the electrons of 12 semiconductors and 13% off for the holes of nine, which were mostly too light."}, "notes": ["The distance to the next band is the least at one k-point, among the states within 0.1 eV of the edge.", "Spin–orbit coupling on its heavy atoms can change the masses markedly.", "The remaining notes are on the crystal's structure and ground state.", "Nearly all the compounds of Ra from which the hull is built are copies of like elements' compounds, so a missing competing phase is likelier than usual.", "In a wide-gap oxide of Ti, V, Nb, Ta, Mo or W, the gap in r²SCAN is typically 0 to 15% below the measured edge of absorption, by our tests.", "With spin–orbit coupling a gap in r²SCAN is usually too narrow, so it needn't be nearer the real one than the gap without."], "values": {"electron_mass_mₑ": 0.71, "electron_density_of_states_mass_mₑ": 3.3, "effective_density_of_conduction_states_at_300_K_per_cm3": 1.5e+20, "conduction_bottom_at": "Γ", "distance_to_the_next_conduction_band_eV": 0.0, "hole_mass_mₑ": 2.4, "hole_density_of_states_mass_mₑ": 11, "effective_density_of_valence_states_at_300_K_per_cm3": 8.8e+20, "valence_top_at": "Γ", "distance_to_the_next_valence_band_eV": 0.0}, "structure": {"cell": {"a": 8.333}, "sites": [["Ra", "8c", 0.25, 0.25, 0.25], ["Sc", "4a", 0, 0, 0], ["Ta", "4b", 0.5, 0.5, 0.5], ["O", "24e", 0.2585, 0, 0]], "relaxed_in": "r²SCAN", "starting_structure": "a guess, made by putting other elements into another crystal's structure, with its cell estimated from like compounds, by learned potentials and a fit to DFT's volumes"}, "ground_state": {"method": "r²SCAN", "program": "dft", "energy_above_hull_meV_per_atom": 0, "magnetic_order": "none"}, "notes_on_the_results": {"notes": ["Three bands meet at the conduction bottom, to within 5 meV.", "Three bands meet at the valence top, to within 5 meV."]}, "run_times": {"this_property": ["r²SCAN single point with band energies, 4 runs (10 atoms, 4×4×4 k-mesh): from 5 s (bands at 1 k-point) to 22 s (bands at 107 k-points) on 4 vCPUs (Intel Xeon), summing to 54 s.", "r²SCAN single point with band energies, 3 runs (10 atoms, 4×4×4 k-mesh): from 12 s (bands at 247 k-points) to 18 s (bands at 320 k-points) on 16 vCPUs (Intel Xeon), summing to 45 s.", "BoltzTraP2, band interpolation and Boltzmann transport (10 atoms, 9 bands, 469 irreducible k-points): 16 s on 4 vCPUs (AMD EPYC).", "Together these used 17 vCPU-minutes."]}}